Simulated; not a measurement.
{"reaction": "WOCl4 + HF → W(OH)Cl4F", "what": "Addition in the gas: the H–F bond of HF adds across W=O, with F going to W.", "about": "One reaction of two uncharged molecules in the gas. The first is a precursor for atomic layer or chemical vapour deposition, a fragment of one or the product of its earlier exchanges, and the other a co-reactant, etchant, by-product or radical that it may meet. Such reactions run where doses overlap, and are only analogues of those on a surface. The reaction was listed by rule, so the same pair may react faster in another way, and its molecules may never have been made. Each is taken as a monomer, though some, such as BH3 and many of Al's, dimerise. Formulas show which atoms are joined, and no multiple bonds.", "method": {"program": "PySCF 2.15.1, in Gaussian basis sets with density fitting. Elements beyond Kr have scalar-relativistic core potentials, and lighter ones no relativity.", "search": "The learned potential OrbMol-v2 searched each molecule's shapes, conformers and spins. It sought the path from random guesses with the bonds half made, and by drawing the free molecules together, and followed each saddle down on both sides. Isomers of one complex are taken to interconvert freely.", "structures": "The lowest few forms of each molecule and the lowest path's saddles were relaxed in ωB97X-D3(BJ), in def2-TZVP with def2-SVP on C and H. So were that path's intermediates, and the reactants' complex and the deepest one where the potential binds them by over 34 kJ/mol, in one whole spin. That functional also gave the harmonic vibrations (by finite differences), the dipoles, the Mayer bond orders and the Hirshfeld charges, whose free atoms are spherical, spin-restricted Hartree–Fock ones.", "energies": "Single points on those structures in def2-TZVPD, with no counterpoise correction. ωB97M-V is the main method, and each molecule has the spin that is lowest in it. Open shells are unrestricted, and so is a singlet saddle, pair's complex or molecule with a partly filled d shell, where ωB97X-D3(BJ) finds that lower. Those states were tested for stability only in that functional, from which the others start. The d⁰ molecules of Cr, Ru and Os were tested too, unless a doubt says otherwise, but are taken as open shells only where all four functionals prefer that by 8 kJ/mol or more, since exact exchange favours it. Other singlet molecules are restricted and untested. r²SCAN has no exact exchange, and usually puts barriers too low. Spin–orbit coupling is left out, but for the levels of free O, OH and halogen atoms, which are from separate first-order PBE0 runs in our DFT code.", "CCSD(T)": "On restricted Hartree–Fock orbitals with a frozen core, in def2-TZVPP, plus MP2's change on going to def2-QZVPP. It isn't extrapolated to a complete basis. Transition metals' outer s and p shells, and the d shells of Ga to Br and In to I, are correlated in these valence bases with no counterpoise correction, which overbinds their saddles and complexes (by up to 26 kJ/mol, or 39%, in a few tests in MP2).", "thermal_terms": "Ideal gases at 1 bar, of rigid rotors with unscaled harmonic vibrations, each in one conformer. The entropy of modes under about 100 cm⁻¹ is damped by Grimme's formula. All the methods share these terms.", "rates": "Transition-state theory from the free reactants over each saddle, with Eckart's tunnelling. That is in series with their meeting, as hard spheres 5 Å across, and with the products' parting, by detailed balance with such a meeting (or for a single product, with its falling apart at kT/h). They're forward rates, in the limit of high pressure, with any complex in a steady state. An error of 10 kJ/mol changes one eightfold at 300 °C. The shared entropies' error can be tenfold too, and isn't in the spread."}, "known_errors": ["Against measurements on small molecules, ωB97M-V missed three of our five marks. Its reaction enthalpies are off by 7 kJ/mol on average (8%) in 27 cases with no transition metal, which passed, and by 20 (24%) in 14 with one, which missed. Its 16 rates of abstraction are off threefold on average, which passed. Its 12 other rates are off twentyfold, and their changes between like cases by 106%, which missed. The worst are its only two of transition metals: Ti(NMe2)4 with NH3 is ten million times too slow, for no known reason, and Fe(CO)4 with H2, which changes spin, 20,000 times too fast. Its 20 activation energies are off by 7 kJ/mol (42%), which missed. In that order CCSD(T), which lacks that Ti case, is off by 6%, 16%, elevenfold, eightfold and 21%. Four more cases have no calculated rate. Nearly all the rates are of silanes and germanes, and none is of Mo, W, Ru, Rh or Ir, nor of an exchange between centres, a silylation, an addition to an oxo or a transfer of O.", "In 47 random cases with a rate, most of them small, a separate search from other random starts gave one over ten times higher in 1 (2%), by 300,000 times, and over ten times lower in 2.", "DFT refines only the potential's lowest saddle for a stage, unless that fails. "], "molecules": {"WOCl4": {"spin": "singlet", "charges_e": ["W +0.69"], "dipole_D": 0.46, "symmetry_number": 4}, "HF": {"spin": "singlet", "reacting_bonds": ["H–F 0.93 Å, order 0.97"], "dipole_D": 1.9, "symmetry_number": 1}, "W(OH)Cl4F": {"spin": "singlet", "reacting_bonds": ["W–F 1.85 Å, order 1.07", "H–O 0.96 Å, order 0.91"], "charges_e": ["W +0.69"], "dipole_D": 3.12, "symmetry_number": 1}}, "the_parted_bond_in_the_product": "H–F 4.42 Å, order 0.00", "reaction_enthalpy_at_298_K_kJ_mol": {"ωB97M-V": 0.6, "PW6B95-D3(BJ)": -4.3, "PBE0-D3(BJ)": -3.5, "r²SCAN-D4": -23.6, "CCSD(T)": 23.8, "range": "47.4 kJ/mol, 425% of their mean size", "signs": "differ"}, "of_which_zero_point_kJ_mol": 7.0, "reaction_entropy_at_298_K_J_mol_K": -125.2, "ωB97M-V_reaction_free_energy_at_1_bar_kJ_mol": {"100 °C": 47.6, "200 °C": 60.3, "300 °C": 73.0, "400 °C": 85.5}, "paths": [{"whole_spin": "singlet", "tries": 192, "path": "The lowest found. A lower one may exist.", "stages": [{"saddle_between": "the reactants' complex and the product, by descents in DFT", "imaginary_mode_cm-1": "1178i", "enthalpy_over_the_free_reactants_at_298_K_kJ_mol": {"ωB97M-V": 79.0, "PW6B95-D3(BJ)": 74.2, "PBE0-D3(BJ)": 71.1, "r²SCAN-D4": 52.1, "CCSD(T)": 90.3, "range": "38.2 kJ/mol, 52% of their mean size", "signs": "agree"}, "of_which_zero_point_kJ_mol": 0.0, "entropy_at_298_K_J_mol_K": -141.7, "parting": ["H–F 1.22 Å, order 0.40"], "forming": ["W–F 2.15 Å, order 0.49", "H–O 1.18 Å, order 0.51"], "charge_on_the_first_reactants_atoms_e": 0.03, "structure_Å": "W 0.00 0.00 0.00; Cl 1.83 -0.13 -1.35; Cl -1.83 -0.03 -1.27; Cl 0.15 2.26 -0.26; Cl 0.03 -2.28 0.02; O -0.59 0.12 1.66; F 1.59 0.04 1.45; H 0.52 0.11 2.04"}]}], "rates": {"°C": [100, 200, 300, 400], "log10_rate_constant_cm3_per_molecule_and_s": {"ωB97M-V": [-24.4, -22.1, -20.5, -19.4], "PW6B95-D3(BJ)": [-23.8, -21.6, -20.1, -19.0], "PBE0-D3(BJ)": [-23.3, -21.2, -19.8, -18.8], "r²SCAN-D4": [-20.7, -19.1, -18.1, -17.3], "CCSD(T)": [-26.0, -23.4, -21.6, -20.3], "range": [5.3, 4.3, 3.5, 3.0]}, "ωB97M-V_log10_chance_per_collision": [-15.1, -12.9, -11.3, -10.2], "ωB97M-V_limited_at_300_°C_by": "a saddle", "ωB97M-V_tunnelling_factor_at_the_highest_saddle": [2.8, 1.8, 1.5, 1.3]}, "doubts": ["A single product has to lose its energy in collisions, so at a reactor's low pressure the rate can be far lower, or the product may fall apart in another way."], "run_times": ["search over shapes, conformers and spins, with the learned potential OrbMol-v2, 3 runs (2 to 8 atoms): 12 to 26 s each on 4 vCPUs (AMD EPYC, Intel Xeon).", "ωB97X-D3(BJ) relaxations and vibrations, and single points in four functionals, in PySCF, 2 runs (6 to 8 atoms): 356 to 903 s each on 8 vCPUs (AMD EPYC).", "ωB97X-D3(BJ) relaxations and vibrations, and single points in four functionals, in PySCF (2 atoms): 10 s on 4 vCPUs (AMD EPYC).", "search for a reaction's path, with the learned potential OrbMol-v2, 2 runs (8 atoms): 99 to 214 s each on 16 vCPUs (Intel Xeon).", "ωB97X-D3(BJ) saddle search and vibrations, and single points in four functionals, in PySCF (8 atoms): 2,303 s on 8 vCPUs (AMD EPYC).", "CCSD(T) in a triple-zeta basis, and MP2 in that and a quadruple-zeta one, in PySCF, 2 runs (8 atoms): 2,180 to 2,645 s each on 16 vCPUs (AMD EPYC).", "CCSD(T) in a triple-zeta basis, and MP2 in that and a quadruple-zeta one, in PySCF (6 atoms): 892 s on 8 vCPUs (AMD EPYC).", "CCSD(T) in a triple-zeta basis, and MP2 in that and a quadruple-zeta one, in PySCF (2 atoms): 4 s on 4 vCPUs (AMD EPYC)."]}